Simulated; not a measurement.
{"formula": "YRhPtSi2", "space_group": "P4/nmm", "property": "plasma frequency and Fermi velocity", "method": {"name": "r²SCAN", "program": "The DFT code and BoltzTraP2 26.3.1", "known_error": "In our tests on 28 metals, its plasma frequencies missed the measured ones by 13% in the median and were mostly too high, most of all in the magnets Fe and FeSn, at 1.7 and 2.6 times the measured."}, "notes": ["BoltzTraP2 interpolated the bands from 312 irreducible k-points. The sums over the Fermi surface are at 300 K, without spin–orbit coupling. The plasma frequency is Drude's, unscreened. All electrons are taken to have one mean free path λ, which isn't calculated. Correlations that make electrons heavier are left out."], "structure": {"origin_choice": 2, "cell": {"a": 4.107, "c": 9.921}, "sites": [["Y", "2c", 0.25, 0.25, 0.2517], ["Rh", "2a", 0.75, 0.25, 0], ["Pt", "2c", 0.25, 0.25, 0.6297], ["Si", "2b", 0.75, 0.25, 0.5], ["Si", "2c", 0.25, 0.25, 0.8736]], "relaxed_in": "r²SCAN", "starting_structure": "a guess, made by putting other elements into another crystal's structure, and relaxing or resizing it with learned potentials"}, "values": {"plasma_frequency_eV": 4.12, "rms_fermi_velocity_1e5_m_per_s": 6.08, "resistivity_times_mean_free_path_1e-16_ohm_m2": 18.2, "lowest_plasma_frequency_eV": 2.29, "highest_plasma_frequency_eV": 4.77, "resistivity_times_mean_free_path_along_best_axis_1e-16_ohm_m2": 13.4, "resistivity_times_mean_free_path_along_worst_axis_1e-16_ohm_m2": 61.1}, "ground_state": {"method": "r²SCAN", "program": "dft", "energy_above_hull_meV_per_atom": 0, "magnetic_order": "none"}, "notes_on_the_results": {"notes": ["The plasma frequency is 4.77 eV in the ab plane and 2.29 along c, with a root mean square of 4.12. On their own k-mesh, these sums have 0.29 states per eV and atom at the Fermi level.", "The resistivity times λ is 13.4 × 10⁻¹⁶ Ω m² in the ab plane and 61.1 along c, with a harmonic mean of 18.2."]}, "run_times": {"this_property": ["r²SCAN single point with band energies (10 atoms, 256 k-points, bands at 56 k-points): 16 s on 4 vCPUs (AMD EPYC).", "r²SCAN single point with band energies, 4 runs (10 atoms, 256 k-points): from 10 s (bands at 312 k-points) to 15 s (bands at 320 k-points) on 16 vCPUs (AMD EPYC), summing to 49 s.", "BoltzTraP2, band interpolation and Boltzmann transport, 3 runs (10 atoms, 5 bands): from 4 s (56 irreducible k-points) to 4 s (312 irreducible k-points) on 4 vCPUs (Intel Xeon), summing to 12 s.", "Together these used 15 vCPU-minutes."]}}